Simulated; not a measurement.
{"subject": "Diffusion of Si along the coincidence interface of W(001) with TiN(001)", "series": ["Solutes and the host's own atoms diffusing along the coincidence interface of W(001) with TiN(001), in which the moving element changes", "Diffusion of Si along interfaces of W (bcc), in which the liner or cap changes"], "method": "Plane-wave PAW r²SCAN, at a cutoff of 510 eV, with no spin–orbit coupling, zero-point energy, tunnelling or entropy. The periodic cell has 143 sites and one defect, 9.0 Å from its images. Its size is fixed, as are the atoms at its second interface, 14.6 Å away through the W and 8.7 Å on the other side. The perfect crystal's cell has 128 sites, and meshes that are about as dense. A learned potential proposed the defect's forms and the hops between them, some of several atoms at once, from 4.5 Å into the W, where heights are negative, to 1.0 Å beyond the interface. The guest wasn't tried on the sites of the TiN or inside that, where it may lie lower. An optimiser of ours then relaxed on r²SCAN's forces the forms that might be lowest, and the forms and saddles of the lowest routes, aiming at 0.03 eV/Å, on 5 k-points and with a Gaussian smearing of 0.25 eV. Those runs had no spin. It passed by those of the host's hops that the potential, corrected by the case's DFT results, put about 0.3 eV or more under their route's top. For some lesser hop it found only a path that stays under the route's top, and no saddle. Hops in which atoms pass from site to site in a ring round the cell were left out. Each relaxed hop was traced from end to end, in steps that move no atom by more than about 1 Å, so a short one may have no points but its ends and its top. No frequencies were calculated. Each energy is a single point on 30 k-points, with a search for lower electronic states, extrapolated from a smearing of 0.15 eV. There the program solves a few k-points and interpolates to the rest, and the search's trials take a coarser mesh. The other methods are such single points on r²SCAN's deciding structures, on 30 k-points, scaled to their own volume of W: PBEsol (480 eV, lengths × 0.9952) and RPBE (480 eV, lengths × 1.0091). Lengths, charges and moments are r²SCAN's. A route is a chain of hops that carries Si on without end, at least partly along the named direction, and its migration barrier is its highest point over that defect's lowest form. A guest and its vacancy or extra atom travel together, within about half the cell's width, so routes on which they part are left out. Each activation energy counts from the lowest state in its own cell, so where the interface binds the mover it can have a higher one than the crystal and still carry more. An activation energy adds the cost of forming that defect from the lowest state of Si in the same cell, with the host's atoms taken from or given to the perfect crystal.", "known_errors": "In random cases without a gap, a second search, twice as hard and on another potential, changed the easiest direction's value by 0.03 eV on average (2% of the mean value), and by over 0.1 eV in 4 of 32, and the other direction's by 0.02 eV on average (1% of the mean value), and by over 0.1 eV in 3 of 32. In tests, mostly of metals' grain boundaries, a new search in a cell of about twice the area changed the easiest direction's value by 0.15 eV on average (8% of the mean value), and by over 0.1 eV in 7 of 12, and the other direction's by 0.13 eV on average (6% of the mean value), and by over 0.1 eV in 3 of 11. One ordered boundary or interface at 0 K isn't a real one, which is more disordered and has many routes.", "lab_check": "This sort missed its lab check, of activation energies along wires' interfaces. Differences between liners or caps were off by 0.39 eV, or 128% of their measured size. Real liners and caps are often amorphous, and ours are crystals.", "clean_interface": {"method": "r²SCAN", "surface_cells_of_wire_and_partner": [8, 9], "angle_between_their_shortest_lattice_vectors_deg": 45.0, "wire_strain_percent": 0, "partner_principal_strains_percent": [-0.2, -0.2], "wire_thickness_A": 14.6, "partner_thickness_A": 8.7, "wire_atoms_in_a_full_layer": 8, "wire_atoms_added_at_the_interface": -1, "wires_outer_layers": [{"atoms": 7, "spacing_from_the_partners_first_layer_A": 2.14}], "pairs_across_the_interface": {"W-N": {"shortest_A": 2.17, "within_2.8_A": {"pairs_per_nm2": 8.7, "mean_A": 2.23}}, "W-Ti": {"shortest_A": 2.57, "within_3.86_A": {"pairs_per_nm2": 39.8, "mean_A": 3.21}}}, "work_of_separation_J_m2": 2.54, "parted_face": "The faces keep the interface's own arrangement or number of atoms, so they aren't both perfect.", "work_of_adhesion_against_a_perfect_face_J_m2": 2.47, "work_of_parting_one_layer_within_the_wire_J_m2": 5.62, "found_by": "learned potentials' searches over translations and the number of the wire's atoms, with the lowest forms relaxed in r²SCAN. The orientation and termination were chosen, and the interface was kept sharp."}, "doubts": ["Some of these results are doubtful; see the notes after them."], "in_the_perfect_crystal": [{"defect": "Si on a site", "searched": {"PET-MAD": {"starts": 5, "forms": 1}, "r²SCAN": {"forms": 1}}, "forms": [{"form": "A", "Si": {"neighbours_A": {"W": [2.75, 2.75, 2.75, 2.75, 2.75, 2.75, 2.75, 2.75, 3.14, 3.14, 3.14, 3.14, 3.14, 3.14]}, "next_atom_beyond_those_A": 4.48, "Voronoi_volume_A3": 15.9, "from_the_nearest_W_site_A": 0.0, "Bader_charge_e": -0.4}, "over_the_lowest_form_eV": {"r²SCAN": 0.0}}], "lowest_form_over_the_lowest_state_of_Si_here_eV": {"r²SCAN": 0.0, "PBEsol": 0.0, "RPBE": 0.0}}, {"defect": "Si in place of W, with one W vacancy", "searched": {"PET-MAD": {"starts": 25, "forms": 5, "paths": 8}, "r²SCAN": {"forms": 2, "paths": 2}}, "forms": [{"form": "A", "Si": {"neighbours_A": {"W": [2.69, 2.69, 2.7, 2.8, 2.8, 2.8, 2.91, 3.01, 3.01, 3.01, 3.26, 3.26, 3.26]}, "next_atom_beyond_those_A": 4.3, "Voronoi_volume_A3": 17.7, "from_the_nearest_W_site_A": 0.19, "Bader_charge_e": -0.39}, "emptiest_W_site_before_it_was_emptied": {"neighbours_A": {"W": [2.74, 2.74, 2.74, 2.74, 2.74, 2.74, 2.74, 2.74, 3.17, 3.17, 3.17, 3.17, 3.17, 3.17]}, "next_atom_beyond_those_A": 4.48, "Voronoi_volume_A3": 15.9}, "nearest_atom_to_that_site_now_A": 2.56, "Si_to_that_A": 2.56, "over_the_lowest_form_eV": {"r²SCAN": 0.0}}, {"form": "B", "Si": {"neighbours_A": {"W": [2.72, 2.72, 2.72, 2.72, 2.77, 2.77, 2.77, 2.77, 3.13, 3.13, 3.13, 3.13, 3.18]}, "next_atom_beyond_those_A": 4.43, "Voronoi_volume_A3": 16.1, "from_the_nearest_W_site_A": 0.04, "Bader_charge_e": -0.48}, "emptiest_W_site_before_it_was_emptied": {"neighbours_A": {"W": [2.74, 2.74, 2.74, 2.74, 2.74, 2.74, 2.74, 2.74, 3.17, 3.17, 3.17, 3.17, 3.17, 3.17]}, "next_atom_beyond_those_A": 4.48, "Voronoi_volume_A3": 15.9}, "nearest_atom_to_that_site_now_A": 2.71, "Si_to_that_A": 3.13, "over_the_lowest_form_eV": {"r²SCAN": 0.31}}], "lowest_form_over_the_lowest_state_of_Si_here_eV": {"r²SCAN": 3.23, "PBEsol": 3.13, "RPBE": 2.9}, "main_hops": [{"hop": 1, "between_forms": ["A", "A"], "atoms_that_move_A": [["Si", 2.37]], "Si_at_the_top": {"neighbours_A": {"W": [2.62, 2.62, 2.62, 2.62, 2.62, 2.62]}, "next_atom_beyond_those_A": 3.43, "Voronoi_volume_A3": 19.1, "Bader_charge_e": -0.28}, "top_over_its_two_ends_eV": {"r²SCAN": [0.36, 0.36]}, "top_over_the_lowest_form_eV": {"r²SCAN": 0.36}}, {"hop": 2, "between_forms": ["A", "B"], "atoms_that_move_A": [["W", 2.68]], "W_at_the_top": {"neighbours_A": {"W": [2.64, 2.64, 2.7, 2.72, 2.72], "Si": [2.65]}, "next_atom_beyond_those_A": 3.22, "Voronoi_volume_A3": 19.4, "Bader_charge_e": 0.14}, "top_over_its_two_ends_eV": {"r²SCAN": [2.02, 1.71]}, "top_over_the_lowest_form_eV": {"r²SCAN": 2.02}}], "lowest_route_in_any_direction": {"hops_in_a_repeat": 5, "repeat_A": 2.74, "highest_hop": 2, "migration_barrier_eV": {"r²SCAN": 2.02, "PBEsol": 1.85, "RPBE": 1.79}}}, {"defect": "Si as an interstitial, or on a site beside an interstitial W atom", "not_calculated": "The learned potential put this defect's forms, and any routes that it found, over 1 eV above another's."}], "at_the_interface": [{"defect": "Si on a site", "searched": {"PET-MAD": {"starts": 39, "forms": 23}, "r²SCAN": {"forms": 1}}, "forms": [{"form": "A", "Si": {"height_A": -1.48, "neighbours_A": {"W": [2.52, 2.52, 2.56, 2.56, 2.73, 2.96, 2.96], "Ti": [2.64], "N": [2.99]}, "next_atom_beyond_those_A": 3.18, "Voronoi_volume_A3": 16.1, "from_the_nearest_W_site_A": 0.61, "Bader_charge_e": -0.63}, "over_the_lowest_form_eV": {"r²SCAN": 0.0}}], "lowest_form_over_the_lowest_state_of_Si_here_eV": {"r²SCAN": 0.09, "PBEsol": 0.29, "RPBE": 0.02}}, {"defect": "Si in place of W, with one W vacancy", "searched": {"PET-MAD": {"starts": 292, "forms": 298, "paths": 317}, "r²SCAN": {"forms": 32, "paths": 10, "further_tops_looked_at": 5}}, "forms": [{"form": "A", "Si": {"height_A": -1.5, "neighbours_A": {"W": [2.5, 2.54, 2.54, 2.56, 2.69], "Ti": [2.63]}, "next_atom_beyond_those_A": 3.0, "Voronoi_volume_A3": 16.6, "from_the_nearest_W_site_A": 2.34, "Bader_charge_e": -0.69}, "emptiest_W_site_before_it_was_emptied": {"height_A": -1.07, "neighbours_A": {"N": [2.17], "W": [2.58, 2.61, 2.76, 2.85], "Ti": [2.62, 2.93]}, "next_atom_beyond_those_A": 3.12, "Voronoi_volume_A3": 16.4}, "nearest_atom_to_that_site_now_A": 2.37, "Si_to_that_A": 2.87, "over_the_lowest_form_eV": {"r²SCAN": 0.0}}, {"form": "B", "Si": {"height_A": -1.46, "neighbours_A": {"W": [2.5, 2.53, 2.56, 2.57, 2.72, 2.99], "Ti": [2.64], "N": [2.96]}, "next_atom_beyond_those_A": 3.15, "Voronoi_volume_A3": 16.6, "from_the_nearest_W_site_A": 0.6, "Bader_charge_e": -0.68}, "emptiest_W_site_before_it_was_emptied": {"height_A": -1.05, "neighbours_A": {"N": [2.39, 2.9], "W": [2.61, 2.72, 2.77, 2.78, 3.05, 3.11], "Ti": [2.61, 2.68]}, "next_atom_beyond_those_A": 3.16, "Voronoi_volume_A3": 15.7}, "nearest_atom_to_that_site_now_A": 2.44, "Si_to_that_A": 2.97, "over_the_lowest_form_eV": {"r²SCAN": 0.07}}, {"form": "C", "Si": {"height_A": -1.34, "neighbours_A": {"W": [2.53, 2.55, 2.6, 2.64, 2.79, 3.04], "Ti": [2.68, 2.86], "N": [2.88, 3.05]}, "next_atom_beyond_those_A": 3.26, "Voronoi_volume_A3": 16.2, "from_the_nearest_W_site_A": 0.35, "Bader_charge_e": -0.65}, "emptiest_W_site_before_it_was_emptied": {"height_A": -1.08, "neighbours_A": {"N": [2.17], "W": [2.55, 2.55], "Ti": [2.57]}, "next_atom_beyond_those_A": 2.88, "Voronoi_volume_A3": 16.2}, "nearest_atom_to_that_site_now_A": 2.31, "Si_to_that_A": 3.22, "over_the_lowest_form_eV": {"r²SCAN": 0.09}}, {"form": "D", "Si": {"height_A": -1.34, "neighbours_A": {"W": [2.56, 2.56, 2.6, 2.61, 2.79, 3.05, 3.26, 3.32], "Ti": [2.74, 2.77], "N": [2.95, 2.98]}, "next_atom_beyond_those_A": 4.0, "Voronoi_volume_A3": 16.2, "from_the_nearest_W_site_A": 0.37, "Bader_charge_e": -0.67}, "emptiest_W_site_before_it_was_emptied": {"height_A": -1.08, "neighbours_A": {"N": [2.17]}, "next_atom_beyond_those_A": 2.62, "Voronoi_volume_A3": 16.6}, "nearest_atom_to_that_site_now_A": 2.27, "Si_to_that_A": 3.19, "over_the_lowest_form_eV": {"r²SCAN": 0.45}}, {"form": "E", "Si": {"height_A": -1.43, "neighbours_A": {"W": [2.51, 2.54, 2.56, 2.58, 2.74, 3.04], "Ti": [2.66], "N": [2.85]}, "next_atom_beyond_those_A": 3.2, "Voronoi_volume_A3": 16.6, "from_the_nearest_W_site_A": 0.52, "Bader_charge_e": -0.67}, "emptiest_W_site_before_it_was_emptied": {"height_A": -1.05, "neighbours_A": {"N": [2.38, 2.9], "W": [2.61, 2.72, 2.77, 2.79, 3.05, 3.11], "Ti": [2.62, 2.67]}, "next_atom_beyond_those_A": 3.16, "Voronoi_volume_A3": 15.7}, "nearest_atom_to_that_site_now_A": 2.42, "Si_to_that_A": 3.26, "over_the_lowest_form_eV": {"r²SCAN": 0.64}}, {"form": "F", "Si": {"height_A": -2.5, "neighbours_A": {"W": [2.67, 2.71, 2.8, 2.81, 2.81, 2.84, 2.87, 3.02, 3.05, 3.2, 3.2, 3.25]}, "next_atom_beyond_those_A": 3.69, "Voronoi_volume_A3": 18.5, "from_the_nearest_W_site_A": 0.05, "Bader_charge_e": -0.37}, "emptiest_W_site_before_it_was_emptied": {"height_A": -1.05, "neighbours_A": {"N": [2.38, 2.9], "W": [2.61, 2.72, 2.77, 2.79, 3.05, 3.11], "Ti": [2.62, 2.67]}, "next_atom_beyond_those_A": 3.16, "Voronoi_volume_A3": 15.7}, "nearest_atom_to_that_site_now_A": 2.48, "Si_to_that_A": 2.74, "over_the_lowest_form_eV": {"r²SCAN": 1.68}}, {"form": "G", "Si": {"height_A": -2.85, "neighbours_A": {"W": [2.37, 2.48, 2.54, 2.62, 2.74, 2.76, 2.87, 2.91, 2.93]}, "next_atom_beyond_those_A": 3.11, "Voronoi_volume_A3": 15.0, "from_the_nearest_W_site_A": 0.64, "Bader_charge_e": -0.3}, "emptiest_W_site_before_it_was_emptied": {"height_A": -1.08, "neighbours_A": {"N": [2.17]}, "next_atom_beyond_those_A": 2.62, "Voronoi_volume_A3": 16.6}, "nearest_atom_to_that_site_now_A": 2.31, "Si_to_that_A": 3.26, "host_atoms_well_off_their_sites": 1, "over_the_lowest_form_eV": {"r²SCAN": 2.11}}], "lowest_form_over_the_lowest_state_of_Si_here_eV": {"r²SCAN": 0.75, "PBEsol": 1.12, "RPBE": 0.56}, "main_hops": [{"hop": 1, "between_forms": ["D", "E"], "atoms_that_move_A": [["Si", 3.09]], "Si_at_the_top": {"height_A": -0.82, "neighbours_A": {"N": [2.06], "W": [2.35, 2.63], "Ti": [2.45, 2.63]}, "next_atom_beyond_those_A": 2.85, "Voronoi_volume_A3": 17.4, "Bader_charge_e": -0.01}, "top_over_its_two_ends_eV": {"r²SCAN": [1.98, 1.79]}, "top_over_the_lowest_form_eV": {"r²SCAN": 2.43}}, {"hop": 2, "between_forms": ["F", "G"], "atoms_that_move_A": [["W", 2.67]], "W_at_the_top": {"height_A": -1.18, "neighbours_A": {"Si": [2.38], "N": [2.4], "W": [2.56], "Ti": [2.58]}, "next_atom_beyond_those_A": 2.92, "Voronoi_volume_A3": 17.8, "Bader_charge_e": -0.08}, "top_over_its_two_ends_eV": {"r²SCAN": [1.34, 0.92]}, "top_over_the_lowest_form_eV": {"r²SCAN": 3.02}}], "lowest_route_along_[010]": {"hops_in_a_repeat": 27, "repeat_A": {"[010]": 6.34, "[-100]": 6.34}, "highest_hop": 2, "migration_barrier_eV": {"r²SCAN": 3.02, "PBEsol": 2.69, "RPBE": 2.78}}, "lowest_route_along_[-100]": {"hops_in_a_repeat": 27, "repeat_A": {"[010]": 6.34, "[-100]": 6.34}, "highest_hop": 2, "migration_barrier_eV": {"r²SCAN": 3.02, "PBEsol": 2.69, "RPBE": 2.78}}}, {"defect": "Si as an interstitial, or on a site beside an interstitial W atom", "searched": {"PET-MAD": {"starts": 328, "forms": 131, "paths": 656}, "r²SCAN": {"forms": 20, "paths": 11, "further_tops_looked_at": 3}}, "forms": [{"form": "A", "Si": {"height_A": -1.54, "neighbours_A": {"W": [2.53, 2.54, 2.54, 2.54, 2.69, 2.89, 2.99, 2.99, 3.06], "Ti": [2.62]}, "next_atom_beyond_those_A": 3.18, "Voronoi_volume_A3": 15.5, "from_the_nearest_W_site_A": 2.43, "Bader_charge_e": -0.65}, "over_the_lowest_form_eV": {"r²SCAN": 0.0}}, {"form": "B", "Si": {"height_A": -0.3, "neighbours_A": {"N": [1.72]}, "next_atom_beyond_those_A": 2.42, "Voronoi_volume_A3": 11.0, "from_the_nearest_W_site_A": 2.2, "Bader_charge_e": 0.21}, "over_the_lowest_form_eV": {"r²SCAN": 0.38}}, {"form": "C", "Si": {"height_A": -0.31, "neighbours_A": {"N": [1.72]}, "next_atom_beyond_those_A": 2.4, "Voronoi_volume_A3": 11.0, "from_the_nearest_W_site_A": 1.78, "Bader_charge_e": 0.22}, "over_the_lowest_form_eV": {"r²SCAN": 0.74}}, {"form": "D", "Si": {"height_A": -1.58, "neighbours_A": {"W": [2.4, 2.45, 2.45, 2.66, 2.67, 2.71, 2.91, 2.96, 2.96], "Ti": [2.59]}, "next_atom_beyond_those_A": 3.25, "Voronoi_volume_A3": 14.4, "from_the_nearest_W_site_A": 0.92, "Bader_charge_e": -0.48}, "W_atom_farthest_off_a_site": {"height_A": -0.81, "neighbours_A": {"N": [2.04], "Si": [2.4], "Ti": [2.55], "W": [2.57, 2.57]}, "next_atom_beyond_those_A": 2.98, "Voronoi_volume_A3": 15.9, "from_the_nearest_W_site_A": 1.53}, "Si_to_that_A": 2.4, "host_atoms_well_off_their_sites": 1, "over_the_lowest_form_eV": {"r²SCAN": 2.04}}], "lowest_form_over_the_lowest_state_of_Si_here_eV": {"r²SCAN": 0.0, "PBEsol": 0.0, "RPBE": 0.0}, "main_hops": [{"hop": 1, "between_forms": ["B", "D"], "atoms_that_move_A": [["Si", 2.39], ["W", 1.51], ["W", 0.84]], "Si_at_the_top": {"height_A": -0.93, "neighbours_A": {"W": [2.31, 2.4, 2.6, 2.66, 2.81], "N": [2.36], "Ti": [2.41, 2.87]}, "next_atom_beyond_those_A": 3.06, "Voronoi_volume_A3": 14.3, "Bader_charge_e": -0.18}, "top_over_its_two_ends_eV": {"r²SCAN": [3.07, 1.41]}, "top_over_the_lowest_form_eV": {"r²SCAN": 3.45}}, {"hop": 2, "between_forms": ["D", "one that isn't listed"], "atoms_that_move_A": [["Si", 2.38], ["W", 1.51], ["W", 0.83]], "Si_at_the_top": {"height_A": -0.94, "neighbours_A": {"W": [2.31, 2.4, 2.6, 2.66, 2.81], "N": [2.37], "Ti": [2.41, 2.88]}, "next_atom_beyond_those_A": 3.07, "Voronoi_volume_A3": 14.3, "Bader_charge_e": -0.17}, "top_over_the_lowest_form_eV": {"r²SCAN": 3.46}}, {"hop": 3, "between_forms": ["C", "B"], "atoms_that_move_A": [["Si", 3.72]], "Si_at_the_top": {"height_A": -0.85, "neighbours_A": {"N": [2.18], "W": [2.33, 2.45, 2.54, 2.7], "Ti": [2.39]}, "next_atom_beyond_those_A": 2.83, "Voronoi_volume_A3": 14.2, "Bader_charge_e": -0.08}, "top_over_its_two_ends_eV": {"r²SCAN": [2.83, 3.19]}, "top_over_the_lowest_form_eV": {"r²SCAN": 3.57}}], "lowest_route_along_[010]": {"hops_in_a_repeat": 8, "repeat_A": {"[010]": 6.34, "[-100]": 6.34}, "highest_hop": 3, "migration_barrier_eV": {"r²SCAN": 3.57, "PBEsol": 3.29, "RPBE": 3.21}}, "lowest_route_along_[-100]": {"hops_in_a_repeat": 14, "repeat_A": {"[010]": 0.0, "[-100]": 12.68}, "highest_hop": 2, "migration_barrier_eV": {"r²SCAN": 3.46, "PBEsol": 3.21, "RPBE": 3.12}}}], "result": {"in the perfect crystal": {"carried_in_r²SCAN_by": "Si in place of W, with one W vacancy", "activation_energy_eV": {"r²SCAN": 5.25, "PBEsol": 4.98, "RPBE": 4.69}}, "along [010]": {"carried_in_r²SCAN_by": "Si as an interstitial, or on a site beside an interstitial W atom", "activation_energy_eV": {"r²SCAN": 3.57, "PBEsol": 3.29, "RPBE": 3.21}}, "along [-100]": {"carried_in_r²SCAN_by": "Si as an interstitial, or on a site beside an interstitial W atom", "activation_energy_eV": {"r²SCAN": 3.46, "PBEsol": 3.21, "RPBE": 3.12}}, "segregation_energy_eV_negative_if_bound": {"r²SCAN": -1.91, "PBEsol": -1.75, "RPBE": -1.7}, "easiest_top_over_the_lowest_state_in_the_perfect_crystal_eV": {"r²SCAN": 1.55, "PBEsol": 1.47, "RPBE": 1.42}, "easiest_direction_less_the_perfect_crystal_eV": {"r²SCAN": -1.79, "PBEsol": -1.77, "RPBE": -1.57}, "agreement": "The methods agree on the sign. In r²SCAN, PBEsol and RPBE the activation energy is lower along the interface. They span 0.22 eV, or 12% of the largest.", "with_the_segregation_energy_counted": {"about": "That difference plus the segregation energy is the change in the activation energy of the flux of Si, while it's dilute and in equilibrium with the perfect crystal. A strongly bound one soon fills its sites, and then gains less.", "easiest_direction_less_the_perfect_crystal_eV": {"r²SCAN": -3.7, "PBEsol": -3.51, "RPBE": -3.27}, "agreement": "The methods agree on the sign. In r²SCAN, PBEsol and RPBE that flux has a lower activation energy along the interface. They span 0.43 eV, or 12% of the largest."}, "log10_rates": {"about": "The common logarithm of (kT/h) exp(−E/kT), per second, with that activation energy as E. The prefactor is assumed, and entropies and correlation are left out, so it may be off by a few powers of ten.", "at_100_C": {"easiest direction": {"r²SCAN": -33.8, "PBEsol": -30.5, "RPBE": -29.2, "spread": 4.6}, "perfect crystal": {"r²SCAN": -58.0, "PBEsol": -54.4, "RPBE": -50.5, "spread": 7.5}}, "at_400_C": {"easiest direction": {"r²SCAN": -12.8, "PBEsol": -10.9, "RPBE": -10.2, "spread": 2.6}, "perfect crystal": {"r²SCAN": -26.2, "PBEsol": -24.1, "RPBE": -22.0, "spread": 4.2}}}}, "structures": {"of": "Si as an interstitial, or on a site beside an interstitial W atom, at the interface, relaxed in r²SCAN", "cell_A": [[6.3378, 6.3378, 0.0], [-6.3378, 6.3378, 0.0], [-0.3245, -0.1591, 23.2528]], "interface_at_z_A": 11.63, "symbols": "Ti N Ti N Ti N Ti N Ti N Ti N Ti N Ti N Ti N W W W W W W W W Ti N Ti N Ti N Ti N Ti N Ti N Ti N Ti N Ti N Ti N Ti N Ti N Ti N Ti N Ti N Ti N Ti N Ti N Ti N Ti N Ti N Ti N Ti N Ti N Ti N Ti N Ti N W W W W W W W W W W W W W W W W W W W W W W W W W W W W W W W W W W W W W W W W W W W W W W W W W W W W W W W W W W W W W W W Si", "lowest_form_A": [[6.41, -4.27, 19.05], [-0.03, -0.02, 19.1], [2.07, -0.14, 19.0], [2.14, -2.21, 19.09], [4.22, -2.2, 18.96], [4.22, -4.28, 18.87], [10.56, -0.16, 19.13], [4.22, 4.1, 19.36], [6.41, 4.2, 19.0], [6.3, 1.95, 19.12], [8.38, 2.06, 19.04], [8.47, -0.02, 19.1], [8.36, -2.13, 18.97], [2.14, 1.96, 19.13], [4.22, 2.05, 19.14], [4.22, -0.14, 18.91], [6.37, -0.15, 19.0], [6.3, -2.21, 19.07], [5.82, -5.66, 21.23], [5.84, -2.35, 21.23], [2.57, -2.35, 21.23], [2.66, 0.99, 21.28], [9.19, -2.43, 21.35], [8.93, 0.67, 21.23], [5.76, 1.0, 21.26], [5.55, 3.93, 21.37], [6.36, 2.08, 12.78], [6.3, -0.05, 12.59], [8.38, -0.15, 12.72], [8.47, -2.21, 12.62], [4.25, 4.13, 12.8], [4.23, 2.06, 12.86], [4.23, -0.12, 12.71], [4.15, -2.2, 12.56], [6.31, -2.2, 12.7], [6.29, -4.36, 12.59], [2.04, 2.07, 12.72], [2.14, -0.03, 12.69], [2.03, -2.21, 12.78], [8.48, 1.96, 12.68], [4.23, -4.29, 12.7], [10.57, -0.13, 12.86], [0.02, -0.15, 12.78], [6.31, 4.13, 12.7], [6.32, -0.08, 14.77], [6.32, -2.2, 14.77], [8.45, -2.21, 14.83], [2.1, 2.03, 14.84], [4.19, 1.99, 14.82], [4.22, -0.1, 14.8], [4.2, -2.2, 14.74], [4.22, -4.31, 14.8], [6.32, -4.33, 14.76], [-0.01, -0.09, 14.86], [2.13, -0.06, 14.81], [2.1, -2.2, 14.82], [8.47, 1.99, 14.8], [8.43, -0.1, 14.83], [10.53, -0.06, 14.81], [4.21, 4.13, 14.89], [6.32, 4.13, 14.86], [6.33, 2.02, 14.86], [6.31, -2.22, 16.87], [6.34, -4.31, 16.92], [2.13, 2.02, 16.99], [2.1, -0.09, 16.92], [4.22, -0.05, 16.95], [4.22, -2.2, 16.89], [4.23, -4.35, 16.96], [10.56, -0.11, 16.98], [-0.04, -0.06, 16.97], [6.33, 4.13, 16.95], [2.12, -2.22, 16.91], [8.43, 2.02, 16.93], [8.47, -0.07, 16.97], [8.44, -2.2, 16.93], [4.22, 4.12, 17.03], [4.22, 2.04, 16.99], [6.29, 2.01, 16.99], [6.33, -0.09, 16.91], [7.36, -3.94, 22.76], [7.36, -0.79, 22.74], [4.21, -0.77, 22.71], [4.21, 2.37, 22.9], [10.54, -0.75, 22.83], [4.21, -3.95, 22.71], [7.4, 2.4, 22.76], [1.05, -0.79, 22.74], [9.27, -2.2, 1.14], [9.28, 0.98, 1.12], [6.13, 0.95, 1.12], [6.13, 4.14, 1.14], [6.12, -5.36, 1.12], [6.11, -2.2, 1.11], [2.96, -2.2, 1.1], [2.94, 0.95, 1.12], [10.87, -0.61, 2.7], [4.54, -3.78, 2.66], [7.71, 2.55, 2.69], [1.37, -0.62, 2.69], [7.7, -3.79, 2.68], [7.7, -0.62, 2.68], [4.54, -0.62, 2.66], [4.54, 2.55, 2.72], [9.29, 0.97, 4.27], [2.95, -2.2, 4.26], [6.12, 4.13, 4.28], [6.12, -5.37, 4.26], [6.12, -2.2, 4.26], [6.12, 0.97, 4.27], [2.95, 0.96, 4.27], [9.29, -2.2, 4.27], [4.54, -3.79, 5.82], [4.54, -0.61, 5.82], [1.36, -0.62, 5.86], [7.72, -3.79, 5.83], [7.72, -0.61, 5.83], [7.7, 2.55, 5.86], [4.54, 2.55, 5.87], [10.88, -0.62, 5.87], [6.14, -2.2, 7.4], [6.13, 0.98, 7.41], [2.95, 0.96, 7.41], [9.32, -2.2, 7.41], [9.29, 0.97, 7.41], [2.94, -2.2, 7.4], [6.12, 4.13, 7.44], [6.13, -5.39, 7.41], [7.75, -0.58, 8.99], [7.7, 2.58, 9.06], [4.54, 2.54, 9.09], [10.87, -0.61, 9.08], [4.53, -3.81, 8.94], [4.53, -0.6, 8.94], [1.36, -0.64, 9.06], [7.75, -3.82, 8.99], [9.24, 1.1, 10.55], [3.28, -2.2, 10.52], [6.12, 4.14, 10.54], [6.08, -5.16, 10.53], [6.08, 0.75, 10.53], [2.9, 0.83, 10.55], [9.16, -2.2, 10.53], [6.13, -2.2, 10.09]], "top_of_the_easiest_route_A": [[6.41, -4.27, 19.05], [-0.03, -0.02, 19.1], [2.07, -0.14, 19.0], [2.14, -2.21, 19.09], [4.22, -2.2, 18.96], [4.22, -4.28, 18.87], [10.56, -0.16, 19.13], [4.22, 4.1, 19.36], [6.41, 4.2, 19.0], [6.3, 1.95, 19.12], [8.38, 2.06, 19.04], [8.47, -0.02, 19.1], [8.36, -2.13, 18.97], [2.14, 1.96, 19.13], [4.22, 2.05, 19.14], [4.22, -0.14, 18.91], [6.37, -0.15, 19.0], [6.3, -2.21, 19.07], [5.82, -5.66, 21.23], [5.84, -2.35, 21.23], [2.57, -2.35, 21.23], [2.66, 0.99, 21.28], [9.19, -2.43, 21.35], [8.93, 0.67, 21.23], [5.76, 1.0, 21.26], [5.55, 3.93, 21.37], [6.2, 2.02, 12.76], [6.22, -0.09, 12.64], [8.35, -0.17, 12.75], [8.29, -2.32, 12.88], [4.11, 3.96, 12.74], [4.04, 1.91, 12.66], [4.13, -0.16, 12.71], [4.06, -2.22, 12.58], [6.15, -2.24, 12.7], [6.22, -4.44, 12.66], [1.94, 1.92, 12.82], [1.97, -0.17, 12.88], [1.96, -2.31, 12.79], [8.41, 1.91, 12.68], [4.18, -4.29, 12.7], [10.48, -0.2, 12.81], [-0.1, -0.2, 12.83], [6.23, 4.07, 12.68], [6.27, -0.12, 14.77], [6.25, -2.24, 14.81], [8.37, -2.25, 14.85], [2.03, 1.96, 14.88], [4.13, 1.95, 14.81], [4.15, -0.14, 14.8], [4.14, -2.24, 14.77], [4.14, -4.36, 14.8], [6.25, -4.37, 14.81], [-0.09, -0.15, 14.88], [2.06, -0.15, 14.86], [2.03, -2.26, 14.84], [8.4, 1.95, 14.8], [8.37, -0.14, 14.84], [10.45, -0.14, 14.81], [4.14, 4.08, 14.87], [6.24, 4.07, 14.86], [6.26, 1.97, 14.83], [6.28, -2.24, 16.92], [6.31, -4.34, 16.94], [2.11, 1.99, 17.0], [2.07, -0.12, 16.95], [4.2, -0.06, 16.95], [4.18, -2.23, 16.89], [4.2, -4.37, 16.97], [10.52, -0.14, 16.98], [-0.08, -0.09, 16.98], [6.29, 4.1, 16.95], [2.08, -2.25, 16.93], [8.4, 2.0, 16.93], [8.44, -0.08, 16.98], [8.41, -2.23, 16.94], [4.18, 4.09, 17.04], [4.19, 2.01, 16.97], [6.26, 1.99, 16.97], [6.3, -0.11, 16.91], [7.39, -3.92, 22.75], [7.4, -0.76, 22.74], [4.25, -0.75, 22.71], [4.24, 2.39, 22.89], [10.58, -0.72, 22.82], [4.24, -3.93, 22.71], [7.43, 2.42, 22.75], [1.09, -0.75, 22.74], [9.34, -2.15, 1.13], [9.35, 1.03, 1.11], [6.2, 1.0, 1.12], [6.2, 4.19, 1.13], [6.19, -5.31, 1.1], [6.18, -2.15, 1.1], [3.03, -2.15, 1.09], [3.01, 1.0, 1.12], [10.98, -0.54, 2.68], [4.63, -3.71, 2.65], [7.81, 2.62, 2.67], [1.47, -0.55, 2.67], [7.8, -3.72, 2.66], [7.8, -0.54, 2.67], [4.64, -0.55, 2.66], [4.64, 2.62, 2.7], [9.42, 1.07, 4.25], [3.08, -2.11, 4.24], [6.26, 4.23, 4.25], [6.25, -5.28, 4.23], [6.25, -2.11, 4.24], [6.26, 1.06, 4.26], [3.09, 1.06, 4.25], [9.43, -2.1, 4.25], [4.7, -3.66, 5.81], [4.71, -0.51, 5.82], [1.54, -0.5, 5.83], [7.89, -3.67, 5.77], [7.88, -0.49, 5.8], [7.86, 2.67, 5.84], [4.71, 2.67, 5.84], [11.05, -0.49, 5.8], [6.32, -2.07, 7.38], [6.3, 1.1, 7.43], [3.18, 1.07, 7.38], [9.52, -2.07, 7.38], [9.47, 1.15, 7.39], [3.13, -2.06, 7.4], [6.32, 4.28, 7.39], [6.33, -5.21, 7.33], [7.99, -0.52, 8.94], [7.86, 2.74, 9.03], [4.79, 2.74, 9.03], [11.19, -0.31, 8.84], [4.76, -3.59, 9.03], [4.76, -0.5, 8.97], [1.62, -0.43, 9.05], [7.94, -3.71, 8.81], [9.28, 1.3, 10.54], [3.34, -1.99, 10.53], [6.29, 4.39, 10.53], [6.41, -4.99, 10.54], [6.39, 0.59, 10.58], [3.29, 1.3, 10.55], [8.0, -2.32, 10.86], [10.09, -1.16, 10.68]]}, "notes_on_the_results": {"doubts": ["For Si in place of W, with one W vacancy, at the interface: at its highest point in either direction the two sides have sheared by 0.4 Å, which one defect couldn't do to a wide interface, so that barrier may depend on the cell's width.", "For Si as an interstitial, or on a site beside an interstitial W atom, at the interface: at its highest point along [010] the two sides have sheared by 0.4 Å, which one defect couldn't do to a wide interface, so that barrier may depend on the cell's width."]}, "run_times": ["search for forms and paths on the learned potential PET-MAD, 20 runs (127 to 144 atoms): 3 to 1,376 s each on 8 vCPUs (AMD EPYC, Intel Xeon).", "search for forms and paths on the learned potential PET-MAD, 2 runs (142 to 144 atoms): 4,403 to 8,574 s each on 16 vCPUs (AMD EPYC).", "r²SCAN relaxations of forms, paths and saddles in the DFT code, 89 runs (127 to 144 atoms): 309 to 9,087 s each on 8 vCPUs (AMD EPYC, AMD EPYC 9755, Intel Xeon, Intel Xeon 6975P-C).", "r²SCAN single point, with a search for lower electronic states, in the DFT code, 22 runs (127 to 144 atoms): 39 to 62 s each on one H100.", "PBEsol stresses of the perfect crystal, for its lattice, in the DFT code (1 atoms): 4 s on 16 vCPUs (AMD EPYC).", "PBEsol single point, with a search for lower electronic states, in the DFT code, 8 runs (128 to 144 atoms): 17 to 36 s each on one H100.", "RPBE stresses of the perfect crystal, for its lattice, in the DFT code (1 atoms): 5 s on 16 vCPUs (AMD EPYC).", "RPBE single point, with a search for lower electronic states, in the DFT code, 8 runs (128 to 144 atoms): 17 to 31 s each on one H100.", "r²SCAN single point, with a search for lower electronic states, in the DFT code, 2 runs (128 to 143 atoms): 710 to 775 s each on 16 vCPUs (Intel Xeon).", "PBEsol single point, with a search for lower electronic states, in the DFT code, 4 runs (127 to 143 atoms): 151 to 383 s each on 16 vCPUs (AMD EPYC, Intel Xeon, Intel Xeon 6975P-C).", "RPBE single point, with a search for lower electronic states, in the DFT code, 4 runs (127 to 143 atoms): 161 to 358 s each on 16 vCPUs (AMD EPYC, AMD EPYC 9R45, Intel Xeon, Intel Xeon 6975P-C)."]}